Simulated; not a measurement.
{"material": "P6₃/mmc BaNiO₃(11-20) on Pn-3m SiC₂N₄(100)", "family": "junctions of semiconductors and insulators", "design": {"substrate": "SiC2N4", "film": "BaNiO3", "fit": 1}, "method": "One abrupt interface between two stoichiometric slabs in vacuum, at 0 K, with the film strained to the substrate. Each crystal was relaxed beforehand in r²SCAN+rVV10 in VASP. The learned potential PET-MAD ranked its faces and endings, and with D3 chose the arrangement, and but for a ferromagnet set the film's thinning and inner displacements and each slab's far face, which DFT holds as they are. r²SCAN+rVV10 in our DFT code (PAW, 480 eV, dipole correction) relaxed up to 6 Å on each side of the interface, and the same atoms of each slab alone, for up to three pairs of endings. The values are those of the pair with the highest work of separation less what its two cuts cost in the potential. Band edges are those of the unstrained bulk crystals in HSE06, plus any spin–orbit shift from r²SCAN in VASP, lined up by the atoms' potentials in each slab's middle, and followed to the interface along any field there.", "check_against_measurements": {"summary": "The valence offsets were compared with published measurements on 103 pairs, whatever face was measured, and the conduction offsets on 40, many of them derived from measured gaps. They were 0.91 and 0.93 eV off (root mean square). Half of the valence offsets were within 0.38 eV, but 19 missed by over 1 eV, and the worst by 3.9 eV. Sorted afterwards, those with a face that is said to be made neutral by a partly filled plane, or with a warning of a field, did no better than predicting no change, and those with a gap of over 6 eV were about 1.2 eV off. The work and the dipole are unchecked. About a fifth of the library was added after this comparison: most of its magnets, ordered alloys and semimetals, every crystal of over 24 atoms, and those with Pr, Nd or a noble gas.", "properties": {"valence offset": {"bar": "missed, with a mean error in a change of 0.92 eV, against a bar of 0.35 and 1.76 for predicting no change", "least_change_taken_as_resolved": "0.95 eV"}, "conduction offset": {"bar": "missed, with a mean error in a change of 0.70 eV, against a bar of 0.35 and 1.42 for predicting no change", "least_change_taken_as_resolved": "0.95 eV"}}}, "known_limit": "An outer plane is only partly filled on SiC₂N₄(100) (which keeps N of a plane of N₂). Such a face's bare levels may be far from a real surface's, and so may the line-up where the crystals hardly bond. The comparison with measurements didn't count these among its partly filled polar planes.", "warnings": ["Nothing tests whether the two crystals would react, or whether this interface could be grown. Other faces, endings or oxygen contents can give very different values."], "caution": "Some of these results are doubtful; see the notes after them.", "substrate": {"formula": "SiC2N4", "space_group": "Pn-3m", "lattice_lengths_A": [6.639, 6.639, 6.639], "face": "(100)", "cells_in_the_ending": 1, "outer_planes_before_relaxing": "N, C at 0.7 Å, N at 1.4 Å, Si at 2.4 Å", "hse06_gap_eV": 5.56, "spin_orbit_coupling_included": false, "bare_ionisation_energy_eV": 7.43, "bare_electron_affinity_eV": 1.87}, "film": {"formula": "BaNiO3", "space_group": "P6_3/mmc", "lattice_lengths_A": [5.616, 5.616, 4.764], "face": "(11-20)", "cells_in_the_ending": 1, "outer_planes_before_relaxing": "O₂, Ba₂Ni₂O₂ at 1.2 Å, O₂ at 2.5 Å, O₂ at 2.8 Å", "hse06_gap_eV": 3.2, "spin_orbit_coupling_included": true, "bare_ionisation_energy_eV": 7.21, "bare_electron_affinity_eV": 4.01}, "fit": "2 cells of BaNiO₃(11-20) on 2 of SiC₂N₄(100), with [1-100] along [011], in 88.2 Å² and 244 atoms; the film is strained by −1.4% and −3.5% in the plane and +1.8% along its normal", "values": {"valence_offset_eV": 0.22, "conduction_offset_eV": -2.14, "work_of_separation_J_per_m2": 0.57, "shortest_distance_across_A": 1.63, "interface_dipole_eV": -0.0, "alignment": "straddling (type I), with the lower conduction edge in BaNiO₃ and the higher valence edge in BaNiO₃"}, "standard_errors": {}, "definitions": {"valence_offset_eV": "The film's valence edge less the substrate's.", "conduction_offset_eV": "The film's conduction edge less the substrate's.", "work_of_separation_J_per_m2": "The energy to part the interface into two relaxed slabs, with the film still strained.", "shortest_distance_across_A": "The shortest distance between an atom of the substrate and one of the film.", "interface_dipole_eV": "How far joining raises the film's levels against the substrate's, from where a common vacuum level puts them."}, "search": ["the learned potential PET-MAD, with D3's dispersion, relaxed 32 placings, and has a work of separation of 0.98 J/m² for this one", "SiC₂N₄ ends, before relaxing and in one cell of its face, in N, C at 0.7 Å, N at 1.4 Å, Si at 2.4 Å", "BaNiO₃ ends, before relaxing and in one cell of its face, in O₂, Ba₂Ni₂O₂ at 1.2 Å, O₂ at 2.5 Å, O₂ at 2.8 Å"], "other_endings": [], "bonding": "shortest distance across 1.63 Å (O–Si, the film's atom first); contacts within 1.17 times their covalent radii and 0.7 Å of both atoms' shortest: O–Si 1.1 per nm² at 1.63 Å, Ba–N 7.9 per nm² at 2.78–3.29 Å, Ba–C 3.4 per nm² at 2.91–3.34 Å", "structure": {"cell_A": [[6.639, 6.639, 0.0], [-6.639, 6.639, 0.0], [0.0, 0.0, 56.0]], "symbols": "N C N Si N N C C N N Si N N C C N N Si N N C C N N Si N N C C N N Si N N C C N N Si N C N N C N Si N N C C N N Si N N C C N N Si N N C C N N Si N N C C N N Si N N C C N N Si N C N O O Ba Ba Ni Ni O O O O O O Ba Ba Ni Ni O O O O O O Ba Ba Ni Ni O O O O O O Ba Ba Ni Ni O O O O O O Ba Ba Ni Ni O O O O O O Ba Ba Ni Ni O O O O O O Ba Ba Ni Ni O O O O O O Ba Ba Ni Ni O O O O O O Ba Ba Ni Ni O O O O O O Ba Ba Ni Ni O O O O O O Ba Ba Ni Ni O O O O O O Ba Ba Ni Ni O O O O O O Ba Ba Ni Ni O O O O O O Ba Ba Ni Ni O O O O O O Ba Ba Ni Ni O O O O O O Ba Ba Ni Ni O O O O", "substrate_atoms": 84, "positions_from_the_learned_potential_A": [[-0.39, 6.99, 7.3], [-0.68, 7.79, 8.11], [-0.92, 8.73, 8.98], [-2.16, 9.02, 9.93], [-3.49, 8.05, 10.16], [-2.28, 10.46, 10.79], [-4.54, 7.9, 10.75], [-1.53, 11.42, 10.93], [1.06, 1.09, 11.31], [5.75, 5.76, 11.12], [-6.58, 6.68, 12.19], [-0.97, 7.61, 13.12], [0.97, 5.67, 13.12], [-1.66, 8.3, 13.81], [1.66, 4.98, 13.81], [-2.35, 8.99, 14.51], [2.35, 4.29, 14.51], [3.32, 3.32, 15.47], [2.35, 2.35, 16.44], [4.29, 4.29, 16.44], [1.66, 1.66, 17.13], [4.98, 4.98, 17.13], [0.97, 0.97, 17.83], [5.67, 5.67, 17.83], [0.0, 0.0, 18.79], [-0.97, 7.61, 19.76], [0.97, 5.67, 19.76], [-1.66, 8.3, 20.45], [1.66, 4.98, 20.45], [-2.35, 8.99, 21.15], [2.35, 4.29, 21.15], [3.52, 3.52, 22.03], [-3.78, 9.39, 23.39], [-1.95, 11.32, 22.5], [-4.33, 8.46, 23.87], [5.49, 5.52, 22.67], [-4.85, 7.48, 24.42], [6.34, 6.42, 22.82], [-5.85, 6.26, 24.06], [2.39, 5.52, 24.46], [3.36, 5.97, 25.1], [4.33, 6.4, 25.7], [6.25, 6.99, 7.3], [-0.68, 1.15, 8.11], [-0.92, 2.09, 8.98], [-2.16, 2.38, 9.93], [3.15, 8.05, 10.16], [-2.28, 3.82, 10.79], [2.1, 7.9, 10.75], [-1.53, 4.78, 10.93], [1.06, 7.73, 11.31], [-0.89, 5.76, 11.12], [0.05, 6.68, 12.19], [5.67, 7.61, 13.12], [-5.67, 5.67, 13.12], [-1.66, 1.66, 13.81], [-4.98, 4.98, 13.81], [-2.35, 2.35, 14.51], [-4.29, 4.29, 14.51], [-3.32, 3.32, 15.47], [2.35, 8.99, 16.44], [-2.35, 4.29, 16.44], [1.66, 8.3, 17.13], [-1.66, 4.98, 17.13], [0.97, 7.61, 17.83], [-0.97, 5.67, 17.83], [0.0, 6.64, 18.79], [5.67, 7.61, 19.76], [-5.67, 5.67, 19.76], [-1.66, 1.66, 20.45], [-4.98, 4.98, 20.45], [-2.35, 2.35, 21.15], [-4.29, 4.29, 21.15], [3.2, 9.83, 22.11], [2.04, 8.8, 22.77], [-2.58, 4.01, 23.33], [1.27, 8.02, 23.26], [-1.43, 4.34, 23.57], [0.43, 7.28, 23.76], [-0.29, 4.64, 23.82], [0.73, 5.79, 24.58], [0.75, 11.61, 25.04], [1.17, 10.45, 25.33], [1.55, 9.44, 25.8], [4.34, 6.48, 48.7], [0.36, 12.46, 48.7], [2.77, 4.91, 47.42], [-4.7, 7.39, 47.42], [5.67, 6.15, 47.51], [4.01, 7.81, 47.51], [-1.17, 10.92, 47.47], [-0.76, 1.38, 47.47], [0.38, 12.48, 46.2], [4.33, 6.46, 46.2], [1.02, 3.16, 46.03], [-2.95, 9.14, 46.03], [-0.72, 1.42, 44.64], [-1.21, 10.88, 44.64], [2.35, 2.83, 44.75], [0.69, 4.49, 44.75], [-4.48, 7.62, 44.74], [2.54, 4.68, 44.74], [-2.96, 9.13, 43.49], [1.03, 3.17, 43.49], [4.34, 6.48, 43.06], [0.36, 12.47, 43.06], [2.62, 4.76, 41.8], [-4.56, 7.54, 41.8], [5.67, 6.15, 41.8], [4.01, 7.81, 41.8], [-1.15, 10.94, 41.8], [-0.78, 1.36, 41.8], [0.36, 12.46, 40.54], [4.34, 6.48, 40.54], [1.02, 3.16, 40.2], [-2.96, 9.15, 40.2], [-0.7, 1.44, 38.94], [-1.24, 10.86, 38.94], [2.35, 2.83, 38.94], [0.69, 4.49, 38.94], [-4.47, 7.62, 38.94], [2.54, 4.68, 38.94], [-2.96, 9.14, 37.68], [1.02, 3.16, 37.68], [4.34, 6.48, 37.34], [0.36, 12.47, 37.34], [2.62, 4.76, 36.08], [-4.56, 7.54, 36.08], [5.67, 6.15, 36.08], [4.01, 7.81, 36.08], [-1.15, 10.94, 36.08], [-0.78, 1.36, 36.08], [0.36, 12.46, 34.82], [4.34, 6.48, 34.82], [1.02, 3.16, 34.48], [-2.96, 9.15, 34.48], [-0.7, 1.44, 33.22], [-1.24, 10.86, 33.22], [2.35, 2.83, 33.22], [0.69, 4.49, 33.22], [-4.47, 7.62, 33.22], [2.54, 4.68, 33.22], [-2.96, 9.14, 31.96], [1.02, 3.16, 31.96], [4.37, 6.46, 31.58], [0.37, 12.44, 31.56], [2.62, 4.74, 30.37], [-4.57, 7.55, 30.37], [5.68, 6.13, 30.31], [4.04, 7.8, 30.33], [-1.15, 10.92, 30.3], [-0.75, 1.34, 30.3], [0.36, 12.43, 29.03], [4.35, 6.47, 29.06], [0.89, 3.21, 28.77], [-3.01, 9.18, 28.8], [-0.65, 1.46, 27.48], [-1.41, 10.79, 27.46], [2.27, 2.83, 27.51], [0.63, 4.49, 27.49], [-4.57, 7.6, 27.58], [2.48, 4.68, 27.57], [-3.05, 9.15, 26.31], [0.94, 3.16, 26.3], [1.02, 9.8, 48.7], [3.68, 9.14, 48.7], [-0.55, 8.23, 47.42], [-1.38, 4.07, 47.42], [2.35, 9.47, 47.51], [0.69, 11.13, 47.51], [2.15, 7.6, 47.47], [-4.08, 4.7, 47.47], [3.7, 9.16, 46.2], [1.01, 9.78, 46.2], [-2.3, 6.48, 46.03], [0.37, 5.82, 46.03], [-4.04, 4.74, 44.64], [2.11, 7.56, 44.64], [-0.97, 6.15, 44.75], [-2.63, 7.81, 44.75], [-1.16, 4.3, 44.74], [-0.78, 8.0, 44.74], [0.36, 5.81, 43.49], [-2.29, 6.49, 43.49], [1.02, 9.8, 43.06], [3.68, 9.15, 43.06], [-0.7, 8.08, 41.8], [-1.24, 4.22, 41.8], [2.35, 9.47, 41.8], [0.69, 11.13, 41.8], [2.17, 7.62, 41.8], [-4.1, 4.68, 41.8], [3.68, 9.14, 40.54], [1.02, 9.8, 40.54], [-2.3, 6.48, 40.2], [0.36, 5.83, 40.2], [-4.02, 4.76, 38.94], [2.08, 7.54, 38.94], [-0.97, 6.15, 38.94], [-2.63, 7.81, 38.94], [-1.15, 4.3, 38.94], [-0.78, 8.0, 38.94], [0.36, 5.83, 37.68], [-2.3, 6.48, 37.68], [1.02, 9.8, 37.34], [3.68, 9.15, 37.34], [-0.7, 8.08, 36.08], [-1.24, 4.22, 36.08], [2.35, 9.47, 36.08], [0.69, 11.13, 36.08], [2.17, 7.62, 36.08], [-4.1, 4.68, 36.08], [3.68, 9.14, 34.82], [1.02, 9.8, 34.82], [-2.3, 6.48, 34.48], [0.36, 5.83, 34.48], [-4.02, 4.76, 33.22], [2.08, 7.54, 33.22], [-0.97, 6.15, 33.22], [-2.63, 7.81, 33.22], [-1.15, 4.3, 33.22], [-0.78, 8.0, 33.22], [0.36, 5.83, 31.96], [-2.3, 6.48, 31.96], [1.04, 9.79, 31.58], [3.71, 9.13, 31.58], [-0.72, 8.09, 30.34], [-1.22, 4.24, 30.35], [2.37, 9.46, 30.33], [0.7, 11.11, 30.31], [2.19, 7.61, 30.34], [-4.09, 4.67, 30.33], [3.71, 9.13, 29.06], [1.05, 9.78, 29.07], [-2.29, 6.47, 28.77], [0.33, 5.87, 28.73], [-3.93, 4.85, 27.59], [2.08, 7.43, 27.61], [-1.04, 6.2, 27.47], [-2.71, 7.84, 27.5], [-1.22, 4.33, 27.47], [-0.86, 8.05, 27.52], [0.36, 5.91, 26.17], [-2.39, 6.51, 26.29]], "relaxed_positions_A": [[-0.39, 6.99, 7.3], [-0.68, 7.79, 8.11], [-0.92, 8.73, 8.98], [-2.16, 9.02, 9.93], [-3.49, 8.05, 10.16], [-2.28, 10.46, 10.79], [-4.54, 7.9, 10.75], [-1.53, 11.42, 10.93], [1.06, 1.09, 11.31], [5.75, 5.76, 11.12], [-6.58, 6.68, 12.19], [-0.97, 7.61, 13.12], [0.97, 5.67, 13.12], [-1.66, 8.3, 13.81], [1.66, 4.98, 13.81], [-2.35, 8.99, 14.51], [2.35, 4.29, 14.51], [3.32, 3.32, 15.47], [2.35, 2.35, 16.44], [4.29, 4.29, 16.44], [1.66, 1.66, 17.13], [4.98, 4.98, 17.13], [0.97, 0.97, 17.83], [5.67, 5.67, 17.83], [0.0, 0.0, 18.79], [-0.97, 7.61, 19.76], [0.97, 5.67, 19.76], [-1.66, 8.3, 20.45], [1.66, 4.98, 20.45], [-2.35, 8.99, 21.15], [2.35, 4.29, 21.15], [3.51, 3.52, 22.05], [-3.76, 9.41, 23.42], [-1.96, 11.3, 22.49], [-4.38, 8.54, 23.93], [5.52, 5.47, 22.65], [-5.01, 7.62, 24.45], [6.4, 6.33, 22.8], [-5.88, 6.3, 24.12], [2.41, 5.51, 24.44], [3.41, 5.96, 25.04], [4.39, 6.38, 25.61], [6.25, 6.99, 7.3], [-0.68, 1.15, 8.11], [-0.92, 2.09, 8.98], [-2.16, 2.38, 9.93], [3.15, 8.05, 10.16], [-2.28, 3.82, 10.79], [2.1, 7.9, 10.75], [-1.53, 4.78, 10.93], [1.06, 7.73, 11.31], [-0.89, 5.76, 11.12], [0.05, 6.68, 12.19], [5.67, 7.61, 13.12], [-5.67, 5.67, 13.12], [-1.66, 1.66, 13.81], [-4.98, 4.98, 13.81], [-2.35, 2.35, 14.51], [-4.29, 4.29, 14.51], [-3.32, 3.32, 15.47], [2.35, 8.99, 16.44], [-2.35, 4.29, 16.44], [1.66, 8.3, 17.13], [-1.66, 4.98, 17.13], [0.97, 7.61, 17.83], [-0.97, 5.67, 17.83], [0.0, 6.64, 18.79], [5.67, 7.61, 19.76], [-5.67, 5.67, 19.76], [-1.66, 1.66, 20.45], [-4.98, 4.98, 20.45], [-2.35, 2.35, 21.15], [-4.29, 4.29, 21.15], [3.2, 9.83, 22.12], [2.04, 8.8, 22.75], [-2.55, 4.01, 23.31], [1.27, 8.02, 23.26], [-1.4, 4.34, 23.56], [0.46, 7.27, 23.75], [-0.26, 4.63, 23.82], [0.75, 5.78, 24.59], [0.79, 11.68, 25.14], [1.19, 10.49, 25.35], [1.6, 9.46, 25.74], [4.34, 6.5, 48.67], [0.36, 12.48, 48.67], [2.77, 4.92, 47.39], [-4.7, 7.41, 47.39], [5.67, 6.17, 47.49], [4.01, 7.83, 47.48], [-1.18, 10.94, 47.44], [-0.76, 1.39, 47.44], [0.38, 12.49, 46.18], [4.32, 6.48, 46.17], [1.02, 3.18, 46.0], [-2.96, 9.16, 46.0], [-0.72, 1.44, 44.61], [-1.21, 10.89, 44.62], [2.35, 2.85, 44.72], [0.69, 4.51, 44.72], [-4.48, 7.64, 44.71], [2.54, 4.7, 44.71], [-2.96, 9.15, 43.46], [1.03, 3.18, 43.46], [4.34, 6.5, 43.03], [0.36, 12.48, 43.03], [2.62, 4.78, 41.77], [-4.56, 7.56, 41.77], [5.67, 6.17, 41.77], [4.01, 7.83, 41.77], [-1.16, 10.96, 41.77], [-0.78, 1.38, 41.77], [0.36, 12.48, 40.51], [4.34, 6.49, 40.51], [1.02, 3.18, 40.17], [-2.96, 9.16, 40.17], [-0.7, 1.46, 38.91], [-1.24, 10.88, 38.91], [2.35, 2.85, 38.91], [0.69, 4.51, 38.91], [-4.47, 7.64, 38.91], [2.54, 4.7, 38.91], [-2.96, 9.16, 37.65], [1.02, 3.17, 37.65], [4.34, 6.5, 37.31], [0.36, 12.48, 37.31], [2.62, 4.78, 36.05], [-4.56, 7.56, 36.05], [5.67, 6.17, 36.05], [4.01, 7.83, 36.05], [-1.16, 10.96, 36.05], [-0.78, 1.38, 36.05], [0.36, 12.48, 34.8], [4.34, 6.49, 34.79], [1.02, 3.18, 34.45], [-2.96, 9.16, 34.45], [-0.7, 1.46, 33.19], [-1.24, 10.88, 33.19], [2.35, 2.85, 33.19], [0.69, 4.51, 33.19], [-4.47, 7.64, 33.19], [2.54, 4.7, 33.19], [-2.96, 9.16, 31.94], [1.02, 3.17, 31.94], [4.37, 6.48, 31.56], [0.37, 12.45, 31.55], [2.62, 4.75, 30.33], [-4.57, 7.57, 30.35], [5.69, 6.14, 30.29], [4.04, 7.81, 30.31], [-1.14, 10.94, 30.29], [-0.75, 1.35, 30.29], [0.37, 12.44, 29.03], [4.35, 6.48, 29.04], [0.89, 3.24, 28.76], [-3.01, 9.2, 28.79], [-0.65, 1.5, 27.47], [-1.4, 10.81, 27.44], [2.28, 2.86, 27.51], [0.64, 4.52, 27.49], [-4.56, 7.64, 27.57], [2.48, 4.7, 27.56], [-3.06, 9.16, 26.31], [0.96, 3.19, 26.3], [1.02, 9.82, 48.67], [3.68, 9.16, 48.67], [-0.55, 8.24, 47.39], [-1.38, 4.09, 47.39], [2.35, 9.49, 47.49], [0.69, 11.15, 47.48], [2.14, 7.62, 47.44], [-4.08, 4.71, 47.44], [3.7, 9.18, 46.18], [1.0, 9.8, 46.17], [-2.3, 6.5, 46.0], [0.36, 5.84, 46.0], [-4.04, 4.76, 44.61], [2.11, 7.57, 44.62], [-0.97, 6.17, 44.72], [-2.63, 7.83, 44.72], [-1.16, 4.32, 44.71], [-0.78, 8.02, 44.71], [0.36, 5.83, 43.46], [-2.29, 6.5, 43.46], [1.02, 9.82, 43.03], [3.68, 9.16, 43.03], [-0.7, 8.1, 41.77], [-1.24, 4.24, 41.77], [2.35, 9.49, 41.77], [0.69, 11.15, 41.77], [2.16, 7.64, 41.77], [-4.1, 4.7, 41.77], [3.68, 9.16, 40.51], [1.02, 9.81, 40.51], [-2.3, 6.5, 40.17], [0.36, 5.84, 40.17], [-4.02, 4.78, 38.91], [2.08, 7.56, 38.91], [-0.97, 6.17, 38.91], [-2.63, 7.83, 38.91], [-1.16, 4.32, 38.91], [-0.78, 8.02, 38.91], [0.36, 5.84, 37.65], [-2.3, 6.49, 37.65], [1.02, 9.82, 37.31], [3.68, 9.16, 37.31], [-0.7, 8.1, 36.05], [-1.24, 4.24, 36.05], [2.35, 9.49, 36.05], [0.69, 11.15, 36.05], [2.16, 7.64, 36.05], [-4.1, 4.7, 36.05], [3.68, 9.16, 34.8], [1.02, 9.81, 34.79], [-2.3, 6.5, 34.45], [0.36, 5.84, 34.45], [-4.02, 4.78, 33.19], [2.08, 7.56, 33.19], [-0.97, 6.17, 33.19], [-2.63, 7.83, 33.19], [-1.16, 4.32, 33.19], [-0.78, 8.02, 33.19], [0.36, 5.84, 31.94], [-2.3, 6.49, 31.94], [1.04, 9.8, 31.56], [3.72, 9.14, 31.57], [-0.72, 8.11, 30.31], [-1.22, 4.26, 30.33], [2.38, 9.47, 30.32], [0.7, 11.12, 30.3], [2.2, 7.63, 30.33], [-4.09, 4.68, 30.32], [3.71, 9.15, 29.05], [1.05, 9.79, 29.06], [-2.28, 6.49, 28.76], [0.34, 5.91, 28.72], [-3.93, 4.88, 27.6], [2.1, 7.46, 27.59], [-1.03, 6.22, 27.46], [-2.7, 7.86, 27.49], [-1.21, 4.36, 27.47], [-0.85, 8.06, 27.51], [0.37, 5.92, 26.17], [-2.37, 6.53, 26.29]], "largest_force_eV_per_A": 0.04}, "notes_on_the_results": {"warnings": ["Alone, the slab of BaNiO₃ has states deep in its gap, as a face that isn't fully reconstructed does. Its bare levels, the dipole and the work may therefore be far from a real surface's.", "The interface has rearranged, moving an atom of N in SiC₂N₄ by 3.6 Å. The work includes that, and another search could end elsewhere."]}, "run_times": ["structure search with the learned potential PET-MAD and D3 (244 atoms): 919 s on 16 vCPUs (AMD EPYC).", "r²SCAN+rVV10 potentials and edges of a bulk crystal in our DFT code, 2 runs (10 to 14 atoms): 5 s each on 16 vCPUs (AMD EPYC).", "HSE06 band edges of a bulk crystal in our DFT code, 2 runs (10 to 14 atoms): 7 to 9 s each on 16 vCPUs (AMD EPYC).", "r²SCAN+rVV10 relaxation of a slab in our DFT code, 3 runs (84 to 244 atoms): 146 to 665 s each on 16 vCPUs (AMD EPYC).", "r²SCAN+rVV10 single point of a slab in our DFT code, 3 runs (84 to 244 atoms): 15 to 168 s each on 16 vCPUs (AMD EPYC)."]}